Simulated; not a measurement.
{"material": "amorphous Al₄₁Si₃₈Y₂₁ oxide", "family": "silicate, aluminate and oxynitride glasses", "design": {"Al": 41, "Mg": 0, "Sr": 0, "La": 0, "Y": 21, "Sc": 0, "Ta": 0, "Ti": 0, "nitrogen": 0}, "nominal_atomic_percent": {"Al": 15.24, "Si": 14.13, "Y": 7.81, "O": 62.83}, "method": "One small cell of this glass, which a learned potential quenched from the melt. r²SCAN in the DFT code relaxed the atoms without spin, in a cell whose volume the potential had set, and HSE06 was run on the result. A gap lies between a cell's highest filled and lowest empty levels at Γ, so tail and defect states count. The formation energy is from the elements' crystals and O₂ and N₂ molecules, with no correction. The quench is many orders of magnitude faster than any real melt's, and the glass has no hydrogen or pores, so a deposited film may be denser or lighter. This composition may crystallise or unmix when it is really melted.", "check_against_measurements": "None of these values has been checked against measurements.", "atoms_in_the_cell": {"Al": 12, "O": 49, "Si": 11, "Y": 6}, "shows_crystalline_order": false, "formation_energy_ev_per_atom": -3.168, "r2scan_gap_ev": 4.2, "hse06_gap_ev": 5.267, "relaxation": {"converged": true, "steps": 7, "energy_change_ev": -0.13, "largest_force_left_ev_per_angstrom": 0.023}, "structure_from_the_learned_potential": {"cubic_cell_side_angstrom": 10.116, "positions_angstrom": {"Al": [[5.606, 6.918, 3.537], [3.243, 7.805, 5.206], [0.139, 7.447, 1.217], [9.71, 8.079, 6.754], [8.08, 2.743, 7.593], [8.456, 5.256, 2.949], [7.653, 9.969, 7.774], [9.892, 3.448, 5.192], [8.068, 2.273, 3.063], [5.256, 3.849, 3.913], [4.504, 4.298, 10.028], [7.153, 5.104, 5.879]], "O": [[2.024, 6.028, 7.75], [6.433, 7.402, 2.018], [0.695, 6.227, 0.075], [8.596, 1.122, 6.82], [4.652, 7.782, 6.214], [3.934, 2.925, 0.909], [4.489, 9.016, 0.937], [8.201, 6.165, 9.443], [7.025, 9.71, 1.369], [1.449, 3.96, 9.18], [8.101, 0.539, 9.286], [5.573, 4.145, 5.743], [3.273, 5.604, 0.098], [6.174, 4.627, 0.01], [8.739, 1.578, 1.541], [4.54, 10.076, 4.844], [9.317, 6.784, 2.6], [2.943, 9.894, 8.665], [6.834, 6.122, 7.248], [9.176, 3.71, 3.591], [6.301, 9.798, 6.788], [6.345, 7.958, 9.455], [2.49, 1.194, 2.552], [8.161, 0.779, 4.054], [3.766, 2.947, 3.709], [1.82, 3.874, 2.172], [9.968, 6.457, 6.264], [1.331, 1.444, 0.076], [0.636, 8.781, 7.925], [6.473, 8.271, 4.52], [6.388, 2.517, 7.62], [3.896, 2.23, 6.525], [0.218, 1.738, 4.939], [6.581, 3.031, 3.237], [3.939, 7.629, 3.59], [2.257, 9.092, 5.922], [9.426, 9.073, 1.083], [7.262, 5.758, 4.209], [8.522, 3.514, 9.124], [2.216, 6.365, 5.073], [1.707, 7.933, 1.804], [9.41, 9.167, 5.356], [1.501, 1.076, 7.003], [8.429, 3.83, 6.211], [8.228, 8.259, 7.746], [4.274, 3.842, 8.336], [4.806, 5.349, 3.138], [1.133, 4.165, 5.95], [8.454, 4.517, 1.34]], "Si": [[8.405, 0.201, 0.694], [7.753, 4.695, 9.998], [5.966, 8.486, 0.864], [5.061, 3.181, 7.046], [1.317, 5.736, 6.286], [1.885, 9.659, 7.449], [9.188, 0.672, 5.332], [7.296, 7.072, 8.447], [2.999, 2.722, 2.26], [1.865, 5.531, 9.307], [5.492, 9.062, 5.632]], "Y": [[8.151, 8.626, 3.259], [2.572, 2.159, 8.518], [2.494, 9.776, 0.863], [0.203, 3.127, 0.714], [2.798, 1.166, 4.963], [2.76, 6.121, 2.515]]}}, "structure_relaxed_by_dft": {"cubic_cell_side_angstrom": 10.116, "positions_angstrom": {"Al": [[5.599, 6.91, 3.522], [3.265, 7.762, 5.242], [0.135, 7.46, 1.225], [9.753, 8.103, 6.778], [8.059, 2.762, 7.592], [8.423, 5.25, 2.935], [7.644, 9.966, 7.791], [9.879, 3.463, 5.182], [8.056, 2.277, 3.059], [5.246, 3.854, 3.881], [4.493, 4.294, 10.002], [7.13, 5.111, 5.875]], "O": [[1.994, 6.034, 7.775], [6.468, 7.39, 2.018], [0.722, 6.241, 0.109], [8.601, 1.137, 6.854], [4.67, 7.791, 6.246], [3.915, 2.914, 0.869], [4.484, 8.923, 0.937], [8.214, 6.164, 9.459], [6.995, 9.715, 1.394], [1.433, 3.959, 9.203], [8.08, 0.528, 9.307], [5.554, 4.168, 5.718], [3.264, 5.597, 0.115], [6.164, 4.645, 10.098], [8.739, 1.552, 1.56], [4.555, 10.063, 4.832], [9.31, 6.774, 2.602], [2.956, 9.926, 8.666], [6.858, 6.112, 7.263], [9.186, 3.72, 3.574], [6.317, 9.816, 6.78], [6.388, 7.979, 9.452], [2.509, 1.183, 2.519], [8.122, 0.795, 4.087], [3.77, 2.946, 3.688], [1.839, 3.863, 2.16], [9.995, 6.496, 6.238], [1.299, 1.435, 0.058], [0.676, 8.782, 7.962], [6.462, 8.267, 4.521], [6.371, 2.558, 7.61], [3.9, 2.217, 6.498], [0.186, 1.76, 4.933], [6.587, 3.067, 3.207], [3.94, 7.606, 3.615], [2.278, 9.051, 5.939], [9.395, 9.063, 1.083], [7.254, 5.766, 4.213], [8.518, 3.524, 9.115], [2.26, 6.317, 5.106], [1.688, 7.973, 1.836], [9.413, 9.2, 5.382], [1.527, 1.056, 6.968], [8.409, 3.834, 6.192], [8.252, 8.259, 7.749], [4.241, 3.855, 8.306], [4.82, 5.348, 3.083], [1.101, 4.172, 5.975], [8.429, 4.507, 1.334]], "Si": [[8.38, 0.189, 0.713], [7.742, 4.69, 9.996], [5.976, 8.464, 0.866], [5.033, 3.203, 7.02], [1.321, 5.736, 6.303], [1.92, 9.659, 7.447], [9.166, 0.697, 5.348], [7.326, 7.073, 8.457], [3.017, 2.71, 2.237], [1.861, 5.519, 9.326], [5.493, 9.056, 5.649]], "Y": [[8.137, 8.622, 3.283], [2.56, 2.159, 8.495], [2.516, 9.779, 0.835], [0.236, 3.111, 0.726], [2.841, 1.134, 4.933], [2.757, 6.127, 2.505]]}}, "run_times": ["a learned potential's quench at 7 K/ps in LAMMPS, 4 melts to a run, 4 runs (398 to 401 atoms): 4,666 to 4,752 s each on 4 vCPUs (AMD EPYC).", "a learned potential's quench of 6 small cells in LAMMPS (78 atoms): 250 s on 4 vCPUs (AMD EPYC).", "r²SCAN relaxation, 6 runs (78 atoms): 32 to 46 s each on 16 vCPUs (AMD EPYC, Intel Xeon).", "r²SCAN single point, 6 runs (78 atoms): 7 to 11 s each on 16 vCPUs (AMD EPYC).", "HSE06 single point, 6 runs (78 atoms): 10 to 34 s each on 16 vCPUs (AMD EPYC, Intel Xeon)."]}